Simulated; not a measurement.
{"property": "nucleation of a metal on a surface: a small cluster, flat against heaped", "metal": "Ta", "atoms": 4, "substrate": "Ru(0001)", "series": ["Ta clusters on Ru(0001), by the number of atoms", "Clusters of 4 atoms on Ru(0001), by the metal", "Clusters of 4 Ta atoms, by the substrate"], "slab": "The slab was cut from the bulk crystal, and its lowest 32 atoms are held. Its cell has 64 atoms.", "method": "Plane-wave PAW DFT, with a dipole correction, a 3×3 k-mesh and 0.15 eV of Gaussian smearing, from which the energies are extrapolated to none. r²SCAN+rVV10 (cutoff 450 eV) chose the structures. RPBE (420 eV) and PBEsol (420 eV) relaxed those again wherever they give a value, with no wider search. Each of these has its own lattice constant, with r²SCAN+rVV10's c/a. In the DFT code each final energy had a search for lower electronic states with collinear spins, which doesn't try every magnetic order. There is no spin–orbit, zero-point or thermal term, and no vibrations were calculated. The free atom is in each method's lowest state, which needn't be the real atom's.", "search": "The learned potentials PET-MAD-S v1.6.0 and PET-OMat-S v1.0.0 (with D3) relaxed 200 random, grown and altered starts, and any that split or came within 4.3 Å of its periodic image was dropped. r²SCAN+rVV10 at 450 eV on a 2×2 k-mesh shifted off Γ began to relax 12 of their low structures, and went on with 3, of which 2 had the full settings. A potential also chose some of the relaxations' steps, but every structure here ends on DFT's own forces (at most 0.06 eV/Å, or 0.08 in the other relaxed methods).", "definitions": "A cluster is heaped if an atom sits on top of others, or stands over 1.2 Å above one and clearly further from the slab, so an upright one counts. Any other is called flat, and can be tilted, puckered or even three-dimensional. Either may be a saddle. One under which a bond of the slab has parted counts apart, as reacted. Reactions, alloying and defects weren't searched for. But for their difference, the energies are of the lower of flat and heaped, and a positive binding is a gain.", "known_errors": "This method missed our own marks against measurements. In r²SCAN+rVV10, dimers' binding on metals had a median error of 47% (0.09 eV; always guessing the measured median gives 34%), too strong in 6 of 14, with the right sign in 10 of 11 changes over 0.1 eV. Lone atoms' binding, nearly all on metals, had a median error of 26% (0.53 eV; always guessing the measured median gives 15%), too strong in 21 of 26, with the right sign in 48 of 62 changes over 0.1 eV. Whether the flat cluster of six is the lower gave the observed wetting in 50 of 59 pairs, and wrongly said 'wets' in 9 and 'does not wet' in 0, while guessing that metals alone are wetted gets 50. No nitride, silica or passivated face was among these. A search of twice the effort from another seed, on 25 random pairs of this sort, ended over 0.1 eV lower for 8 of 129 structures and as much higher for 1 (by at most 1.2 eV, or 11% of that one's binding against free atoms). It found 6 forms that the first hadn't, and missed 3. With a denser mesh (and a metal one layer thicker) or a wider sheet, the binding per atom of 12 clusters of four against free atoms moved by at most 0.09 eV (2%). Heaped less flat moved by at most 0.11 eV (10% of its mean size), but for one case whose new search missed the lowest heap, by 2.0 eV.", "energies_eV": {"heaped less flat, for the whole cluster (positive if flat is lower)": {"r²SCAN+rVV10": 2.02, "RPBE": 1.61, "PBEsol": 1.78}, "binding per atom, against lone adatoms": {"r²SCAN+rVV10": -0.12, "RPBE": -0.12, "PBEsol": -0.11}, "binding of the last atom, against a lone adatom": {"r²SCAN+rVV10": -0.21, "RPBE": -0.24, "PBEsol": -0.19}, "energy per atom over the bulk metal": {"r²SCAN+rVV10": 0.37, "RPBE": 0.38, "PBEsol": 0.41}, "binding per atom, against free atoms": {"r²SCAN+rVV10": 7.93, "RPBE": 7.09, "PBEsol": 8.52}, "binding against two clusters, of 2 and 2 atoms": {"r²SCAN+rVV10": -0.06, "RPBE": -0.12, "PBEsol": -0.05}}, "agreement_on_the_sign": {"heaped less flat, for the whole cluster (positive if flat is lower)": "all 3 methods agree", "binding per atom, against lone adatoms": "all 3 methods agree"}, "structures_in_r²SCAN+rVV10": {"surface_cell_ang": [[10.79, 0.0], [5.39, 9.34]], "flat": {"shape": "planar", "raised_atoms": 0, "distances_between_neighbours_ang": [2.88, 2.98, 2.99, 3.15, 3.15], "each_atom's_nearest_in_the_slab_ang": ["Ru 2.39, Ru 2.41, Ru 2.41", "Ru 2.41, Ru 2.44, Ru 2.58", "Ru 2.41, Ru 2.44, Ru 2.57", "Ru 2.36, Ru 2.36"], "heights_over_the_clean_slab's_highest_atom_but_H_ang": [1.92, 1.96, 1.96, 2.01], "largest_move_of_a_slab_atom_but_H_ang": 0.22, "bader_charge_e": 2.78, "atoms'_Hirshfeld_moments_muB": [0.0, 0.0, 0.0, 0.0], "moment_of_the_cell_muB": 0.0, "work_function_eV": 3.38, "binding_within_the_cluster_lifted_off_and_frozen_eV": 9.38, "binding_of_that_frozen_cluster_to_the_slab_eV": 22.35, "distance_to_its_periodic_image_ang": 6.7, "atoms_from_its_middle_ang": ["Ta 0.00 2.76 -0.04", "Ta -1.44 -0.05 0.00", "Ta 1.44 -0.05 0.00", "Ta 0.00 -2.66 0.05"], "nearest_slab_atoms_ang": ["Ru -1.44 -2.86 -1.80", "Ru 1.45 -2.86 -1.80", "Ru 0.00 4.26 -1.90", "Ru 2.80 -0.54 -1.93", "Ru -1.42 1.84 -1.76", "Ru -2.79 -0.54 -1.93", "Ru 1.42 1.84 -1.76", "Ru 0.00 -0.54 -1.92", "Ru 0.00 -5.19 -1.94"]}, "heaped": {"shape": "three-dimensional", "raised_atoms": 1, "distances_between_neighbours_ang": [2.55, 2.55, 2.55, 2.96, 2.96, 2.96], "each_atom's_nearest_in_the_slab_ang": ["Ru 2.52, Ru 2.52, Ru 2.52", "Ru 2.52, Ru 2.52, Ru 2.52", "Ru 4.12", "Ru 2.52, Ru 2.52, Ru 2.52"], "heights_over_the_clean_slab's_highest_atom_but_H_ang": [2.05, 2.05, 3.95, 2.05], "largest_move_of_a_slab_atom_but_H_ang": 0.17, "bader_charge_e": 2.11, "atoms'_Hirshfeld_moments_muB": [0.1, 0.1, 0.8, 0.1], "moment_of_the_cell_muB": 0.7, "work_function_eV": 3.81, "binding_within_the_cluster_lifted_off_and_frozen_eV": 14.01, "binding_of_that_frozen_cluster_to_the_slab_eV": 15.7, "distance_to_its_periodic_image_ang": 7.8, "atoms_from_its_middle_ang": ["Ta -1.48 -0.86 -0.47", "Ta 0.00 1.71 -0.47", "Ta 0.00 0.00 1.42", "Ta 1.48 -0.86 -0.47"], "nearest_slab_atoms_ang": ["Ru -2.77 -1.60 -2.51", "Ru 0.00 3.19 -2.51", "Ru 2.77 -1.60 -2.51", "Ru -1.40 0.81 -2.37", "Ru 1.40 0.81 -2.37", "Ru 0.00 -1.62 -2.37"]}}, "lone_adatom": {"binding_against_the_free_atom_eV": {"r²SCAN+rVV10": 8.05, "RPBE": 7.21, "PBEsol": 8.62}, "in_r²SCAN+rVV10": {"each_atom's_nearest_in_the_slab_ang": ["Ru 2.38, Ru 2.38, Ru 2.39"], "heights_over_the_clean_slab's_highest_atom_but_H_ang": [1.79], "largest_move_of_a_slab_atom_but_H_ang": 0.13, "bader_charge_e": 0.88, "atoms'_Hirshfeld_moments_muB": [0.0], "moment_of_the_cell_muB": 0.0, "work_function_eV": 4.35}}, "free_atom's_unpaired_electrons": {"r²SCAN+rVV10": 3.0, "RPBE": 3.0, "PBEsol": 3.0}, "bulk_metal_cohesive_energy_eV": {"r²SCAN+rVV10": 8.31, "RPBE": 7.48, "PBEsol": 8.93}, "clean_slab_in_r²SCAN+rVV10": {"work_function_eV": 5.15}, "other_runs": "Those of the lone adatom, the clean slab and the other references are in this pair's record of two atoms, and each smaller cluster's in its own.", "run_times": ["search for a cluster's structures on the learned potential PET-MAD-S v1.6.0 (68 atoms): 774 s on 8 vCPUs (AMD EPYC).", "search for a cluster's structures on the learned potential PET-OMat-S v1.0.0 (68 atoms): 243 s on 8 vCPUs (AMD EPYC).", "r²SCAN+rVV10 points of a first look at a cluster (first steps chosen on PET-MAD-S v1.6.0, corrected to them), in the DFT code, 7 runs (68 atoms): 113 to 153 s each on 8 vCPUs (AMD EPYC).", "r²SCAN+rVV10 points of a first look at a cluster (first steps chosen on PET-OMat-S v1.0.0, corrected to them), in the DFT code, 5 runs (68 atoms): 86 to 141 s each on 8 vCPUs (AMD EPYC).", "r²SCAN+rVV10 points that relax a cluster (first steps chosen on PET-MAD-S v1.6.0, corrected to them), in the DFT code (68 atoms): 216 s on 8 vCPUs (AMD EPYC).", "r²SCAN+rVV10 points that relax a cluster, with the search for lower states (first steps chosen on PET-MAD-S v1.6.0, corrected to them), in the DFT code, 2 runs (68 atoms): 1,640 to 3,349 s each on 16 vCPUs (AMD EPYC).", "RPBE points that relax a cluster, with the search for lower states (first steps chosen on PET-MAD-S v1.6.0, corrected to them), in the DFT code, 2 runs (68 atoms): 341 to 719 s each on 16 vCPUs (AMD EPYC).", "PBEsol points that relax a cluster, with the search for lower states (first steps chosen on PET-MAD-S v1.6.0, corrected to them), in the DFT code, 2 runs (68 atoms): 448 to 526 s each on 16 vCPUs (AMD EPYC).", "r²SCAN+rVV10 single points of a cluster lifted off its slab, with the search for lower states, in the DFT code, 2 runs (4 atoms): 413 to 768 s each on 8 vCPUs (AMD EPYC)."]}